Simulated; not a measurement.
{"title": "Ordered monolayers of R–SH (R = 11-hydroxyundecyl) on bare Ru(0001)", "method": "Plane-wave PAW DFT in VASP 6.6.1, at 0 K with no vibrations. rev-vdW-DF2 relaxed the structures, and r²SCAN+rVV10, optB88-vdW and BEEF-vdW are single points on those. The three vdW-DFs use VASP's recommended PAW datasets at 500 eV, and r²SCAN+rVV10 harder ones at 600 eV. The single points have real-space projectors, a dipole correction and on a metal a finer mesh of k-points than the relaxations. Smearing is Gaussian, of 0.15 eV on a metal and otherwise 0.03, and energies are extrapolated to none. At each density, rigid molecules with extended chains were packed from random starts, the learned potential PET-MAD-S with D3 relaxed and varied the best of those, and DFT relaxed the lowest few. The free molecule is the lowest of up to four conformers, with its chain extended. Where a layer seemed to lie too high it had a further start, which was built from a like layer with another tail or on a like face, or came from a longer search on the potential.", "known_errors": "This kind of calculation missed our marks against measured monolayers, each of which was compared at its measured density, or else at the one with the lowest energy per molecule. For 33 layers the change of work function was off by 0.5 to 0.6 eV (69 to 87%, by the functional), mostly too negative, which is about as poor as guessing one value. Only 8 of those were measured from a clean face, and there rev-vdW-DF2 was off by 0.4 eV (56%). The tilts of 22 were off by 23° (109%), mostly too large. The thicknesses of 13 were off by 18%, and the densities of 18 by 19%, both mostly too small. The energies are unchecked. A second, harder search of 55 random layers found a packing over 0.1 eV lower for 3 of them, by up to 0.3 eV (16%). It moved their changes of work function, which depend strongly on the packing, by about 0.14 eV (12%) on average, and by up to 1.6 eV. Finer k-points moved 16 layers' energies by at most 0.02 eV (0.3% on average). The layer is a perfect crystal with at most three molecules in its cell, on a flat face. So small a cell can space the heads unevenly, which overstates a layer's crowding. A real layer has disordered chains, domains and pinholes, and may rebuild the face, as thiolates do on Cu, Ag and Au by binding adatoms. The search started from the stated form of the head, with acidic protons free to move, so another form may be lower. No barrier to forming the layer, or to its falling apart, was calculated. The energies leave out the entropy that a gas loses on binding, and any solvent, so they don't by themselves say which density forms. ", "face": {"name": "bare Ru(0001)", "made": "The slab was cut from the bulk crystal, with 4 atomic layers. The lowest 2 are held at the bulk's places. It keeps the lattice constants of r²SCAN+rVV10, and was relaxed again in each layer's own cell."}, "molecule": {"formula": "C₁₁H₂₄OS", "smiles": "SCCCCCCCCCCCO", "R": "11-hydroxyundecyl"}, "equation": "R–SH → RS* + ½ H₂", "notation": "* marks what is on the face, and a negative energy is downhill from the clean face and the gas. A tilt is from the face's normal, and the thickness runs from the clean face's highest atom to each molecule's highest, both other than H, and is averaged over the cell's molecules. The change of work function is that of the vacuum level over the face, against that under the slab.", "layers": [{"molecules_per_nm²": 5.29, "area_per_molecule_Å²": 18.9, "molecules_in_the_cell": 1, "k_points": "10×10", "energy_of_the_equation_per_molecule_eV": {"rev-vdW-DF2": -3.04, "r²SCAN+rVV10": -3.19, "optB88-vdW": -3.29, "BEEF-vdW": -2.6}, "energy_per_area_in_rev-vdW-DF2_eV_per_nm²": -16.1, "change_of_work_function_eV": {"rev-vdW-DF2": -1.63, "r²SCAN+rVV10": -1.63, "optB88-vdW": -1.56, "BEEF-vdW": -1.41}, "work_function_of_the_clean_slab_eV": {"rev-vdW-DF2": 5.35, "r²SCAN+rVV10": 5.16, "optB88-vdW": 5.31, "BEEF-vdW": 5.23}, "tilt_of_each_tail_degrees": [3], "thickness_Å": 17.2, "gauche_bonds_within_the_cell's_tails": 0, "each_molecule's_bonds_to_the_face_Å": ["S–Ru 2.32, S–Ru 2.35, S–Ru 2.35"], "packings_relaxed_with_the_potential": 52, "DFT's_other_packings_above_it_eV_per_molecule": [0.03, 0.08]}, {"molecules_per_nm²": 4.54, "area_per_molecule_Å²": 22.0, "molecules_in_the_cell": 2, "k_points": "5×9", "energy_of_the_equation_per_molecule_eV": {"rev-vdW-DF2": -3.18, "r²SCAN+rVV10": -3.4, "optB88-vdW": -3.46, "BEEF-vdW": -2.42}, "energy_per_area_in_rev-vdW-DF2_eV_per_nm²": -14.4, "change_of_work_function_eV": {"rev-vdW-DF2": -2.27, "r²SCAN+rVV10": -2.27, "optB88-vdW": -2.22, "BEEF-vdW": -2.06}, "work_function_of_the_clean_slab_eV": {"rev-vdW-DF2": 5.34, "r²SCAN+rVV10": 5.16, "optB88-vdW": 5.32, "BEEF-vdW": 5.23}, "tilt_of_each_tail_degrees": [39, 41], "thickness_Å": 13.5, "gauche_bonds_within_the_cell's_tails": 0, "each_molecule's_bonds_to_the_face_Å": ["S–Ru 2.36, S–Ru 2.37, S–Ru 3.02", "S–Ru 2.29, S–Ru 2.30, S–Ru 2.33"], "packings_relaxed_with_the_potential": 80, "DFT's_other_packings_above_it_eV_per_molecule": [0.06, 0.09, 0.1]}, {"molecules_per_nm²": 3.97, "area_per_molecule_Å²": 25.2, "molecules_in_the_cell": 1, "k_points": "8×9", "energy_of_the_equation_per_molecule_eV": {"rev-vdW-DF2": -3.11, "r²SCAN+rVV10": -3.31, "optB88-vdW": -3.37, "BEEF-vdW": -2.49}, "energy_per_area_in_rev-vdW-DF2_eV_per_nm²": -12.3, "change_of_work_function_eV": {"rev-vdW-DF2": -2.93, "r²SCAN+rVV10": -2.94, "optB88-vdW": -2.88, "BEEF-vdW": -2.72}, "work_function_of_the_clean_slab_eV": {"rev-vdW-DF2": 5.34, "r²SCAN+rVV10": 5.17, "optB88-vdW": 5.32, "BEEF-vdW": 5.23}, "tilt_of_each_tail_degrees": [47], "thickness_Å": 12.3, "gauche_bonds_within_the_cell's_tails": 0, "each_molecule's_bonds_to_the_face_Å": ["S–Ru 2.31, S–Ru 2.33, S–Ru 2.34"], "packings_relaxed_with_the_potential": 57, "DFT's_other_packings_above_it_eV_per_molecule": [0.01, 0.08]}], "between_the_densities": {"molecules_per_nm²_with_the_lowest_energy_per_molecule": {"rev-vdW-DF2": 4.54, "r²SCAN+rVV10": 4.54, "optB88-vdW": 4.54, "BEEF-vdW": 5.29}, "one_density_is_within_0.05_eV_of_the_lowest_in_every_method": false, "energy_of_each_added_molecule_eV": {"from 3.97 to 4.54 per nm²": {"rev-vdW-DF2": -3.6, "r²SCAN+rVV10": -4.0, "optB88-vdW": -4.0, "BEEF-vdW": -1.9}, "from 4.54 to 5.29 per nm²": {"rev-vdW-DF2": -2.2, "r²SCAN+rVV10": -2.0, "optB88-vdW": -2.3, "BEEF-vdW": -3.6}}, "note": "An added molecule's energy is a small difference between two layers, which magnifies their errors several times."}, "structure_of_one_layer": {"molecules_per_nm²": 4.54, "cell_Å": [[-9.44, 2.336, 0.0], [0.0, -4.671, 0.0], [0.0, 0.0, 42.0]], "atoms_Å": ["Ru -6.74 -0.78 1.00 held", "Ru -5.39 -1.56 3.13 held", "Ru -6.73 -0.78 5.27", "Ru -5.39 -1.54 7.39", "Ru -8.09 1.56 1.00 held", "Ru -6.74 0.78 3.13 held", "Ru -8.08 1.57 5.26", "Ru -6.74 0.78 7.37", "Ru -4.05 -0.78 1.00 held", "Ru -2.70 -1.56 3.13 held", "Ru -4.04 -0.79 5.28", "Ru -2.71 -1.58 7.38", "Ru -5.39 -3.11 1.00 held", "Ru -4.05 0.78 3.13 held", "Ru -5.40 -3.12 5.26", "Ru -4.06 0.81 7.31", "Ru -1.35 -0.78 1.00 held", "Ru 0.00 -1.56 3.13 held", "Ru -1.35 -0.78 5.24", "Ru 0.04 -1.58 7.35", "Ru -2.70 -3.11 1.00 held", "Ru -1.35 -3.89 3.13 held", "Ru -2.70 -3.11 5.28", "Ru -1.34 -3.89 7.34", "Ru 0.00 -3.11 1.00 held", "Ru -8.09 -1.56 3.13 held", "Ru 0.02 -3.11 5.27", "Ru -8.07 -1.56 7.33", "S -6.14 -5.06 9.33", "C -4.69 -4.34 10.25", "C -5.11 -3.42 11.38", "C -3.88 -2.95 12.17", "C -4.19 -2.01 13.33", "C -2.93 -1.61 14.11", "C -3.21 -0.68 15.29", "C -1.95 -0.27 16.06", "C -2.28 0.66 17.23", "C -1.10 1.08 18.10", "C -1.59 2.01 19.21", "C -0.54 2.44 20.22", "O -1.16 3.42 21.08", "H -4.12 -5.21 10.61", "H -4.02 -3.78 9.55", "H -5.81 -3.94 12.05", "H -5.66 -2.55 10.96", "H -3.35 -3.84 12.56", "H -3.17 -2.46 11.47", "H -4.70 -1.10 12.96", "H -4.90 -2.50 14.02", "H -2.21 -1.12 13.42", "H -2.42 -2.52 14.47", "H -3.92 -1.17 15.98", "H -3.72 0.23 14.93", "H -1.23 0.22 15.38", "H -1.44 -1.18 16.44", "H -2.76 1.57 16.82", "H -3.04 0.19 17.87", "H -0.32 1.57 17.49", "H -0.63 0.18 18.55", "H -2.41 1.53 19.76", "H -2.00 2.93 18.75", "H 0.35 2.89 19.72", "H -0.20 1.57 20.81", "H -0.67 3.49 21.92", "S -1.29 -5.45 9.04", "C -1.01 -5.28 10.85", "C 0.20 -4.41 11.18", "C 0.16 -4.03 12.67", "C 1.30 -3.13 13.13", "C 1.14 -2.72 14.59", "C 2.25 -1.81 15.11", "C 2.07 -1.40 16.58", "C 3.21 -0.50 17.06", "C 3.14 -0.10 18.54", "C 4.32 0.80 18.91", "C 4.45 1.11 20.40", "O 5.49 2.06 20.67", "H -1.94 -4.83 11.24", "H -0.92 -6.30 11.25", "H 0.18 -3.50 10.55", "H 1.13 -4.95 10.92", "H -0.80 -3.53 12.88", "H 0.16 -4.95 13.28", "H 2.27 -3.65 12.99", "H 1.34 -2.23 12.48", "H 1.09 -3.63 15.22", "H 0.16 -2.21 14.72", "H 2.30 -0.90 14.48", "H 3.23 -2.31 14.99", "H 2.02 -2.30 17.21", "H 1.10 -0.88 16.70", "H 4.17 -1.01 16.88", "H 3.23 0.42 16.44", "H 3.15 -1.01 19.17", "H 2.18 0.41 18.75", "H 4.25 1.75 18.36", "H 5.25 0.31 18.58", "H 4.61 0.17 20.97", "H 3.51 1.56 20.77", "H 6.34 1.59 20.82"]}, "run_times": ["rev-vdW-DF2 relaxation of a molecule in VASP, with the learned potential PET-MAD-S choosing the steps, 4 runs (37 atoms): 345 to 493 s each on 32 vCPUs (AMD EPYC, Intel Xeon).", "single points of a molecule in VASP, in rev-vdW-DF2, optB88-vdW, BEEF-vdW (37 atoms): 361 s on 32 vCPUs (AMD EPYC).", "single points of a molecule in VASP, in r²SCAN+rVV10 (37 atoms): 386 s on 32 vCPUs (Intel Xeon).", "rev-vdW-DF2 relaxation of a molecule in VASP, with the learned potential PET-MAD-S choosing the steps (2 atoms): 160 s on 8 vCPUs (AMD EPYC).", "single points of a molecule in VASP, in rev-vdW-DF2, optB88-vdW, BEEF-vdW (2 atoms): 206 s on 8 vCPUs (AMD EPYC).", "single points of a molecule in VASP, in r²SCAN+rVV10 (2 atoms): 183 s on 8 vCPUs (AMD EPYC).", "search over packings with the learned potential PET-MAD-S and D3, 2 runs (48 to 52 atoms): 174 to 235 s each on 16 vCPUs (AMD EPYC, Intel Xeon).", "rev-vdW-DF2 relaxation in VASP, with the learned potential PET-MAD-S choosing the steps, 10 runs (12 to 48 atoms): 695 to 7,713 s each on 16 vCPUs (AMD EPYC, Intel Xeon).", "single points in VASP, in rev-vdW-DF2, optB88-vdW, BEEF-vdW, 5 runs (12 to 48 atoms): 1,939 to 6,233 s each on 16 vCPUs (AMD EPYC).", "single points in VASP, in r²SCAN+rVV10, 6 runs (12 to 100 atoms): 1,396 to 10,010 s each on 32 vCPUs (AMD EPYC, Intel Xeon).", "single points in VASP, in rev-vdW-DF2, with spin (48 atoms): 1,344 s on 16 vCPUs (AMD EPYC).", "search over packings with the learned potential PET-MAD-S and D3 (100 atoms): 441 s on 32 vCPUs (Intel Xeon).", "rev-vdW-DF2 relaxation in VASP, with the learned potential PET-MAD-S choosing the steps, 7 runs (52 to 100 atoms): 1,359 to 4,636 s each on 32 vCPUs (AMD EPYC, Intel Xeon).", "single points in VASP, in rev-vdW-DF2, optB88-vdW, BEEF-vdW, 3 runs (52 to 100 atoms): 2,025 to 5,926 s each on 32 vCPUs (AMD EPYC).", "single points in VASP, in rev-vdW-DF2, with spin, 2 runs (52 to 100 atoms): 634 to 2,233 s each on 32 vCPUs (AMD EPYC)."]}